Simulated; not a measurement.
{"material": "Cmcm Hf₃AlN(001) on P3₁21 GaPO₄(10-10)", "family": "metals on semiconductors and insulators", "design": {"substrate": "GaPO4", "film": "Hf3AlN", "fit": 1}, "method": "One abrupt interface between two stoichiometric slabs in vacuum, at 0 K, with the film strained to the substrate. Indices are on the axes of each space group's standard setting. Each crystal was relaxed beforehand in r²SCAN+rVV10 in VASP. The learned potential PET-MAD ranked its faces and endings, and with D3 chose the arrangement, and but for magnetic metals and some other magnets set the film's thinning and inner displacements and each slab's far face, which DFT holds as they are. r²SCAN+rVV10 in our DFT code (PAW, 480 eV, dipole correction) relaxed up to 6 Å on each side of the interface, and the same atoms of each slab alone, for up to three pairs of endings. The values are those of the pair with the highest work of separation less the cost of its two cuts, which is the potential's less what the bare slabs gain in DFT. Band edges are those of the unstrained bulk crystals in HSE06, plus any spin–orbit shift from r²SCAN in VASP, lined up by the atoms' potentials in each slab's middle, and followed to the interface along any field there.", "check_against_measurements": {"summary": "The barriers were compared with published measurements on 249 pairs, whatever face was measured and with a pair's two barriers related by its measured gap, and were 0.45 eV off for electrons and 0.53 for holes (root mean square), with the largest misses on wide gaps. Their differences between two substrates under one metal beat predicting none, though for electrons only narrowly without the gaps of over 5 eV, but those between two metals on one substrate didn't: they were 0.44 eV off against 0.38, though 70% of those measured at 0.2 eV or more had the right sign. The works were compared with those of 62 pairs, mostly from liquid drops on ceramics or glass and then raised by 28% (the median by which the solid metals' calculated surface energies exceed their liquids' measured surface tensions), and were 0.76 J/m² too high on average, most of all on nitrides, SiC and diamond, and their differences were worse than predicting none (1.04 against 0.54 J/m²). The dipole is unchecked. Where two metals' barriers were calculated to differ by 0.65 eV or more, the measured difference was typically a third of that, so a ranking of metals is the calculation's, and may not hold in real contacts. The 25 electron barriers that were calculated at 0.6 eV or less, with 1.5 eV or more for holes, were 0.5 eV too low on average. About a fifth of the library was added after this comparison: most of its magnets, ordered alloys and semimetals, every crystal of over 24 atoms, and those with Pr, Nd or a noble gas. Eleven electron barriers with those metals, seven of them Cr's, were then 0.77 eV off, or 0.43 without Cr on BN, which was 2.2 eV too low. Three more were stopped unfinished.", "properties": {"electron barrier": {"bar": "missed, with an error in a change of substrate of 0.63 eV, against a bar of 0.40 and 1.31 for predicting no change", "least_change_taken_as_resolved": "0.65 eV"}, "hole barrier": {"bar": "missed, with an error in a change of substrate of 0.80 eV, against a bar of 0.40 and 1.71 for predicting no change", "least_change_taken_as_resolved": "0.8 eV"}}, "failed": {"a barrier's change between two metals on one substrate": "an error of 0.44 eV, against a bar of 0.40 and 0.38 for predicting no change", "work of separation": "an error in a change of 1.04 J/m², against a bar of 0.45 and 0.54 for predicting no change"}}, "known_limit": "Against measurements of liquid metals on crystals with a gap, this method's works of separation did worse than predicting no change. They are those of ideal, clean faces, and can be many times the measured ones, above all on diamond, SiC and nitrides.", "warnings": ["Nothing tests how far the two crystals would react in time, or whether this interface could be grown. Other faces, endings or oxygen contents can give very different values."], "caution": "Some of these results are doubtful; see the notes after them.", "substrate": {"formula": "GaPO4", "space_group": "P3_121", "lattice_lengths_A": [4.842, 4.842, 11.032], "face": "(10-10)", "cells_in_the_ending": 1, "outer_planes_before_relaxing": "O, PO at 1.3 Å, GaO at 1.9 Å, O₂ at 2.4 Å", "on_the_relaxed_bare_face": "each element's outermost atom lies at a depth of 0.0 Å for O, 1.2 Å for P and 1.8 Å for Ga", "hse06_gap_eV": 6.71, "r2scan_rvv10_gap_without_spin_orbit_coupling_eV": 5.38, "spin_orbit_coupling_included": true, "bare_ionisation_energy_eV": 10.78, "bare_electron_affinity_eV": 4.06}, "film": {"formula": "Hf3AlN", "space_group": "Cmcm", "lattice_lengths_A": [3.295, 11.325, 8.834], "face": "(001)", "cells_in_the_ending": 1, "outer_planes_before_relaxing": "Hf, N at 0.4 Å, Hf at 0.7 Å, HfAl at 2.6 Å", "on_the_relaxed_bare_face": "each element's outermost atom lies at a depth of 0.0 Å for Hf, 0.2 Å for N and 2.5 Å for Al", "note": "The lattice lengths are the unstrained crystal's, and the bare levels the strained film's.", "bare_work_function_eV": 3.7}, "fit": "6 cells of Hf₃AlN(001) on 2 of GaPO₄(10-10), with [100] along [1-210], in 106.8 Å² and 270 atoms; the film is strained by −2.0% and −2.6% in the plane and +2.2% along its normal", "values": {"electron_barrier_eV": 0.53, "hole_barrier_eV": 6.19, "work_of_separation_J_per_m2": 1.95, "shortest_distance_across_A": 2.15, "interface_dipole_eV": -0.89}, "standard_errors": {}, "definitions": {"electron_barrier_eV": "The substrate's conduction edge less the Fermi level.", "hole_barrier_eV": "The Fermi level less the substrate's valence edge.", "work_of_separation_J_per_m2": "The energy to part the interface into two relaxed slabs, with the film still strained.", "shortest_distance_across_A": "The shortest distance between an atom of the substrate and one of the film.", "interface_dipole_eV": "How far joining raises the film's levels against the substrate's, from where a common vacuum level puts them."}, "search": ["the learned potential PET-MAD, with D3's dispersion, relaxed 32 placings of 2 pairs of endings, and has a work of separation of 2.31 J/m² for this one", "GaPO₄ ends, before relaxing and in one cell of its face, in O, PO at 1.3 Å, GaO at 1.9 Å, O₂ at 2.4 Å", "Hf₃AlN ends, before relaxing and in one cell of its face, in Hf, N at 0.4 Å, Hf at 0.7 Å, HfAl at 2.6 Å"], "other_endings": ["in the same DFT with Hf₃AlN ending in HfAl, Hf at 1.8 Å, N at 2.2 Å, Hf at 2.6 Å, which ranks 0.24 J/m² behind: electron barrier 0.56 eV, hole barrier 6.15 eV, dipole −0.64 eV and work of separation 1.70 J/m², with a bare work function of 3.99 eV for Hf₃AlN and Al–O nearest across (its joined cell's furthest atom, of Ga, moved 1.60 Å; less sure, for a field in a slab, states deep in a bare slab's gap, a rearranged joined cell and a rearranged bare slab)"], "bonding": "shortest distance across 2.15 Å (Hf–O, the film's atom first); contacts within 1.17 times their covalent radii and 0.7 Å of both atoms' shortest: Hf–O 9.4 per nm² at 2.15–2.38 Å, Hf–Ga 4.7 per nm² at 2.63–3.20 Å, Hf–P 2.8 per nm² at 2.78–2.83 Å", "structure": {"cell_A": [[9.685, 0.0, 0.0], [0.0, 11.032, 0.0], [0.0, 0.0, 50.4]], "symbols": "O O P Ga O O O O Ga P O O O O O O P Ga Ga P O O O O O O Ga P O O O O O O P Ga Ga P O O O O O O Ga P O O O O O O P Ga Ga P O O O O O O Ga P O O O O O O P Ga Ga P O O O O O O Ga P O O O O Ga P O O O O P Ga O O O O Ga P O O O O O O P Ga Ga P O O O O O O Ga P O O O O O O P Ga Ga P O O O O O O Ga P O O O O O O P Ga Ga P O O O O O O Ga P O O O O O O P Ga Ga P O O O O O O Ga P O O O O Ga P O O Hf Al Hf N Hf Hf Al Hf N Hf Hf Al Hf N Hf Hf Al Hf N Hf Hf Al Hf N Hf Hf Al Hf N Hf Hf Al Hf N Hf Hf Al Hf N Hf Hf Al Hf N Hf Hf Al Hf N Hf Hf Al Hf N Hf Hf Al Hf N Hf Hf Al Hf N Hf Hf Al Hf N Hf Hf Al Hf N Hf Hf Al Hf N Hf Hf Al Hf N Hf Hf Al Hf N Hf", "substrate_atoms": 180, "positions_from_the_learned_potential_A": [[4.49, 2.23, 6.96], [2.36, 1.4, 8.1], [3.86, 1.83, 8.21], [1.39, 0.32, 9.08], [4.49, 0.61, 9.0], [3.91, 2.98, 9.32], [3.6, 8.83, 9.28], [1.82, 10.3, 10.43], [3.43, 2.83, 10.99], [2.81, 9.06, 10.48], [1.91, 7.86, 10.91], [1.74, 2.09, 11.16], [3.68, 9.45, 11.77], [3.67, 4.29, 11.97], [4.41, 1.42, 12.19], [4.3, 6.68, 12.3], [1.09, 1.75, 12.51], [1.13, 7.38, 12.44], [3.42, 10.82, 12.86], [3.52, 5.52, 12.89], [1.77, 0.55, 13.16], [2.06, 5.91, 13.07], [1.19, 2.98, 13.4], [1.15, 8.8, 13.62], [4.08, 5.12, 14.27], [4.19, 10.4, 14.46], [0.23, 3.68, 14.79], [0.24, 9.19, 14.79], [4.19, 7.99, 15.13], [4.08, 2.23, 15.32], [1.14, 9.59, 15.97], [1.25, 4.31, 16.16], [2.05, 1.45, 16.49], [1.82, 6.72, 16.49], [3.51, 1.84, 16.69], [3.52, 7.35, 16.69], [1.1, 0.0, 17.09], [1.09, 5.52, 17.09], [4.24, 0.63, 17.28], [4.47, 5.91, 17.29], [3.67, 3.04, 17.62], [3.56, 8.8, 17.81], [1.66, 5.12, 18.46], [1.77, 10.4, 18.65], [2.65, 3.68, 18.99], [2.66, 9.19, 18.99], [1.77, 7.99, 19.32], [1.66, 2.23, 19.51], [3.56, 9.59, 20.16], [3.67, 4.31, 20.36], [4.47, 1.45, 20.68], [4.24, 6.72, 20.69], [1.09, 1.84, 20.88], [1.1, 7.35, 20.88], [3.52, 0.0, 21.28], [3.51, 5.52, 21.29], [1.82, 0.63, 21.48], [2.05, 5.91, 21.48], [1.25, 3.04, 21.81], [1.14, 8.8, 22.01], [4.08, 5.12, 22.66], [4.19, 10.4, 22.85], [0.23, 3.68, 23.18], [0.24, 9.19, 23.18], [4.19, 7.99, 23.51], [4.08, 2.23, 23.7], [1.13, 9.57, 24.39], [1.21, 4.31, 24.58], [2.06, 1.57, 24.94], [1.73, 6.78, 24.77], [3.55, 1.89, 25.1], [3.42, 7.45, 25.06], [1.16, 0.05, 25.42], [1.11, 5.56, 25.42], [4.28, 0.69, 25.71], [4.39, 5.91, 25.73], [3.78, 3.15, 25.95], [3.36, 8.62, 26.42], [1.74, 5.27, 26.79], [1.93, 10.65, 26.99], [3.36, 4.45, 27.12], [2.74, 9.47, 27.56], [1.76, 8.64, 28.4], [3.91, 10.02, 28.37], [3.51, 3.13, 28.72], [3.98, 5.49, 28.59], [0.54, 9.47, 29.61], [3.9, 4.3, 29.58], [2.82, 4.6, 30.72], [5.2, 4.29, 30.46], [9.34, 2.23, 6.96], [7.21, 1.4, 8.1], [8.7, 1.83, 8.21], [6.23, 0.32, 9.08], [9.33, 0.61, 9.0], [8.76, 2.98, 9.32], [8.45, 8.83, 9.28], [6.66, 10.3, 10.43], [8.27, 2.83, 10.99], [7.65, 9.06, 10.48], [6.75, 7.86, 10.91], [6.58, 2.09, 11.16], [8.52, 9.45, 11.77], [8.51, 4.29, 11.97], [9.25, 1.42, 12.19], [9.14, 6.68, 12.3], [5.93, 1.75, 12.51], [5.97, 7.38, 12.44], [8.27, 10.82, 12.86], [8.37, 5.52, 12.89], [6.61, 0.55, 13.16], [6.9, 5.91, 13.07], [6.03, 2.98, 13.4], [5.99, 8.8, 13.62], [8.92, 5.12, 14.27], [9.04, 10.4, 14.46], [5.07, 3.68, 14.79], [5.08, 9.19, 14.79], [9.04, 7.99, 15.13], [8.92, 2.23, 15.32], [5.98, 9.59, 15.97], [6.09, 4.31, 16.16], [6.89, 1.45, 16.49], [6.67, 6.72, 16.49], [8.36, 1.84, 16.69], [8.36, 7.35, 16.69], [5.94, 0.0, 17.09], [5.94, 5.52, 17.09], [9.09, 0.63, 17.28], [9.31, 5.91, 17.29], [8.51, 3.04, 17.62], [8.4, 8.8, 17.81], [6.5, 5.12, 18.46], [6.62, 10.4, 18.65], [7.49, 3.68, 18.99], [7.5, 9.19, 18.99], [6.62, 7.99, 19.32], [6.5, 2.23, 19.51], [8.4, 9.59, 20.16], [8.51, 4.31, 20.36], [9.31, 1.45, 20.68], [9.09, 6.72, 20.69], [5.94, 1.84, 20.88], [5.94, 7.35, 20.88], [8.36, 0.0, 21.28], [8.36, 5.52, 21.29], [6.67, 0.63, 21.48], [6.89, 5.91, 21.48], [6.09, 3.04, 21.81], [5.98, 8.8, 22.01], [8.92, 5.12, 22.66], [9.04, 10.4, 22.85], [5.07, 3.68, 23.18], [5.08, 9.19, 23.18], [9.04, 7.99, 23.51], [8.92, 2.23, 23.7], [5.96, 9.55, 24.41], [6.07, 4.35, 24.56], [6.87, 1.43, 24.82], [6.54, 6.8, 24.77], [8.35, 1.77, 25.04], [8.21, 7.51, 25.06], [5.96, 11.03, 25.48], [5.89, 5.58, 25.43], [9.1, 0.55, 25.58], [9.25, 5.89, 25.68], [8.5, 2.89, 26.08], [8.14, 8.46, 26.58], [6.59, 5.26, 26.77], [6.83, 10.6, 27.01], [8.25, 4.53, 26.69], [7.57, 9.42, 27.66], [6.55, 8.71, 28.56], [8.78, 9.95, 28.45], [9.13, 4.39, 28.25], [0.69, 6.24, 29.53], [5.28, 9.67, 29.63], [9.13, 5.38, 29.41], [7.8, 6.11, 29.56], [9.22, 4.51, 30.75], [9.11, 6.85, 43.16], [1.04, 4.49, 43.44], [9.11, 3.26, 41.38], [7.5, 1.81, 40.99], [1.04, 5.88, 40.69], [1.04, 2.24, 38.78], [9.12, 4.56, 38.77], [1.04, 5.89, 36.86], [7.5, 1.82, 36.53], [9.11, 3.26, 36.17], [9.12, 6.9, 34.3], [1.04, 4.59, 34.23], [9.1, 3.18, 32.41], [7.5, 1.77, 31.93], [1.11, 5.92, 31.64], [1.04, 1.34, 43.16], [2.65, 10.0, 43.44], [1.04, 8.77, 41.38], [9.11, 7.32, 40.99], [2.66, 0.36, 40.69], [2.66, 7.75, 38.78], [1.05, 10.08, 38.77], [2.66, 0.38, 36.86], [9.11, 7.34, 36.53], [1.04, 8.78, 36.2], [1.04, 1.33, 34.31], [2.67, 10.05, 34.23], [1.04, 8.77, 32.32], [9.13, 7.22, 32.07], [2.65, 0.35, 31.67], [2.65, 6.85, 43.16], [4.27, 4.49, 43.44], [2.66, 3.26, 41.38], [1.04, 1.81, 40.99], [4.27, 5.88, 40.69], [4.27, 2.24, 38.78], [2.66, 4.56, 38.77], [4.27, 5.89, 36.86], [1.04, 1.82, 36.53], [2.65, 3.26, 36.18], [2.67, 6.91, 34.32], [4.29, 4.56, 34.26], [2.63, 3.15, 32.48], [1.04, 1.76, 31.96], [4.28, 5.91, 31.87], [4.27, 1.34, 43.16], [5.88, 10.0, 43.44], [4.27, 8.77, 41.38], [2.66, 7.32, 40.99], [5.89, 0.36, 40.69], [5.89, 7.75, 38.78], [4.28, 10.08, 38.77], [5.88, 0.38, 36.86], [2.66, 7.34, 36.53], [4.27, 8.78, 36.22], [4.28, 1.35, 34.3], [5.89, 10.04, 34.27], [4.29, 8.77, 32.3], [2.68, 7.3, 31.99], [5.88, 0.35, 31.76], [5.88, 6.85, 43.16], [7.5, 4.49, 43.44], [5.89, 3.26, 41.38], [4.27, 1.81, 40.99], [7.5, 5.88, 40.69], [7.5, 2.24, 38.78], [5.89, 4.56, 38.77], [7.5, 5.89, 36.86], [4.27, 1.82, 36.53], [5.89, 3.26, 36.19], [5.89, 6.93, 34.32], [7.49, 4.58, 34.22], [5.87, 3.2, 32.36], [4.24, 1.77, 31.95], [7.5, 5.91, 31.65], [7.5, 1.34, 43.16], [9.11, 10.0, 43.44], [7.5, 8.77, 41.38], [5.89, 7.32, 40.99], [9.12, 0.36, 40.69], [9.12, 7.75, 38.78], [7.51, 10.08, 38.77], [9.11, 0.38, 36.86], [5.89, 7.34, 36.53], [7.5, 8.78, 36.2], [7.49, 1.35, 34.3], [9.11, 10.06, 34.25], [7.51, 8.74, 32.35], [5.9, 7.27, 31.95], [9.11, 0.33, 31.69]], "relaxed_positions_A": [[4.49, 2.23, 6.96], [2.36, 1.4, 8.1], [3.86, 1.83, 8.21], [1.39, 0.32, 9.08], [4.49, 0.61, 9.0], [3.91, 2.98, 9.32], [3.6, 8.83, 9.28], [1.82, 10.3, 10.43], [3.43, 2.83, 10.99], [2.81, 9.06, 10.48], [1.91, 7.86, 10.91], [1.74, 2.09, 11.16], [3.68, 9.45, 11.77], [3.67, 4.29, 11.97], [4.41, 1.42, 12.19], [4.3, 6.68, 12.3], [1.09, 1.75, 12.51], [1.13, 7.38, 12.44], [3.42, 10.82, 12.86], [3.52, 5.52, 12.89], [1.77, 0.55, 13.16], [2.06, 5.91, 13.07], [1.19, 2.98, 13.4], [1.15, 8.8, 13.62], [4.08, 5.12, 14.27], [4.19, 10.4, 14.46], [0.23, 3.68, 14.79], [0.24, 9.19, 14.79], [4.19, 7.99, 15.13], [4.08, 2.23, 15.32], [1.14, 9.59, 15.97], [1.25, 4.31, 16.16], [2.05, 1.45, 16.49], [1.82, 6.72, 16.49], [3.51, 1.84, 16.69], [3.52, 7.35, 16.69], [1.1, 0.0, 17.09], [1.09, 5.52, 17.09], [4.24, 0.63, 17.28], [4.47, 5.91, 17.29], [3.67, 3.04, 17.62], [3.56, 8.8, 17.81], [1.66, 5.12, 18.46], [1.77, 10.4, 18.65], [2.65, 3.68, 18.99], [2.66, 9.19, 18.99], [1.77, 7.99, 19.32], [1.66, 2.23, 19.51], [3.56, 9.59, 20.16], [3.67, 4.31, 20.36], [4.47, 1.45, 20.68], [4.24, 6.72, 20.69], [1.09, 1.84, 20.88], [1.1, 7.35, 20.88], [3.52, 0.0, 21.28], [3.51, 5.52, 21.29], [1.82, 0.63, 21.48], [2.05, 5.91, 21.48], [1.25, 3.04, 21.81], [1.14, 8.8, 22.01], [4.08, 5.12, 22.66], [4.19, 10.4, 22.85], [0.23, 3.68, 23.18], [0.24, 9.19, 23.18], [4.19, 7.99, 23.51], [4.08, 2.23, 23.7], [1.13, 9.57, 24.37], [1.26, 4.27, 24.54], [2.08, 1.5, 24.94], [1.78, 6.72, 24.74], [3.56, 1.86, 25.1], [3.45, 7.43, 25.09], [1.19, -0.01, 25.52], [1.16, 5.51, 25.41], [4.32, 0.67, 25.69], [4.47, 5.94, 25.63], [3.76, 3.12, 25.96], [3.17, 8.48, 26.48], [1.78, 5.19, 26.76], [2.05, 10.66, 27.04], [3.24, 4.21, 27.29], [2.86, 9.48, 27.63], [1.97, 8.85, 28.7], [4.2, 9.98, 28.14], [3.46, 3.01, 28.82], [3.98, 5.34, 28.59], [0.71, 9.95, 29.69], [3.91, 4.22, 29.67], [2.82, 4.56, 30.75], [5.22, 4.22, 30.49], [9.34, 2.23, 6.96], [7.21, 1.4, 8.1], [8.7, 1.83, 8.21], [6.23, 0.32, 9.08], [9.33, 0.61, 9.0], [8.76, 2.98, 9.32], [8.45, 8.83, 9.28], [6.66, 10.3, 10.43], [8.27, 2.83, 10.99], [7.65, 9.06, 10.48], [6.75, 7.86, 10.91], [6.58, 2.09, 11.16], [8.52, 9.45, 11.77], [8.51, 4.29, 11.97], [9.25, 1.42, 12.19], [9.14, 6.68, 12.3], [5.93, 1.75, 12.51], [5.97, 7.38, 12.44], [8.27, 10.82, 12.86], [8.37, 5.52, 12.89], [6.61, 0.55, 13.16], [6.9, 5.91, 13.07], [6.03, 2.98, 13.4], [5.99, 8.8, 13.62], [8.92, 5.12, 14.27], [9.04, 10.4, 14.46], [5.07, 3.68, 14.79], [5.08, 9.19, 14.79], [9.04, 7.99, 15.13], [8.92, 2.23, 15.32], [5.98, 9.59, 15.97], [6.09, 4.31, 16.16], [6.89, 1.45, 16.49], [6.67, 6.72, 16.49], [8.36, 1.84, 16.69], [8.36, 7.35, 16.69], [5.94, 0.0, 17.09], [5.94, 5.52, 17.09], [9.09, 0.63, 17.28], [9.31, 5.91, 17.29], [8.51, 3.04, 17.62], [8.4, 8.8, 17.81], [6.5, 5.12, 18.46], [6.62, 10.4, 18.65], [7.49, 3.68, 18.99], [7.5, 9.19, 18.99], [6.62, 7.99, 19.32], [6.5, 2.23, 19.51], [8.4, 9.59, 20.16], [8.51, 4.31, 20.36], [9.31, 1.45, 20.68], [9.09, 6.72, 20.69], [5.94, 1.84, 20.88], [5.94, 7.35, 20.88], [8.36, 0.0, 21.28], [8.36, 5.52, 21.29], [6.67, 0.63, 21.48], [6.89, 5.91, 21.48], [6.09, 3.04, 21.81], [5.98, 8.8, 22.01], [8.92, 5.12, 22.66], [9.04, 10.4, 22.85], [5.07, 3.68, 23.18], [5.08, 9.19, 23.18], [9.04, 7.99, 23.51], [8.92, 2.23, 23.7], [5.95, 9.56, 24.39], [6.11, 4.34, 24.5], [6.91, 1.37, 24.8], [6.66, 6.77, 24.67], [8.36, 1.76, 25.05], [8.29, 7.47, 25.09], [5.99, 10.99, 25.56], [5.95, 5.6, 25.36], [9.15, 0.56, 25.58], [9.3, 5.83, 25.66], [8.47, 2.9, 26.06], [8.23, 8.41, 26.59], [6.63, 5.28, 26.71], [6.98, 10.59, 26.99], [8.27, 4.52, 26.76], [7.72, 9.41, 27.7], [6.72, 8.74, 28.62], [8.98, 9.96, 28.35], [9.19, 4.32, 28.27], [0.72, 6.17, 29.5], [5.48, 9.94, 29.63], [9.16, 5.33, 29.43], [7.81, 6.03, 29.5], [9.21, 4.5, 30.78], [9.1, 6.88, 43.17], [1.03, 4.52, 43.45], [9.1, 3.29, 41.4], [7.49, 1.84, 41.01], [1.03, 5.91, 40.7], [1.03, 2.26, 38.8], [9.11, 4.59, 38.79], [1.03, 5.92, 36.87], [7.49, 1.85, 36.55], [9.1, 3.29, 36.19], [9.1, 6.9, 34.31], [1.02, 4.63, 34.3], [9.09, 3.22, 32.51], [7.49, 1.8, 31.99], [1.09, 5.91, 31.68], [1.03, 1.37, 43.17], [2.64, 10.03, 43.45], [1.03, 8.8, 41.4], [9.1, 7.35, 41.01], [2.65, 0.39, 40.7], [2.65, 7.78, 38.8], [1.04, 10.1, 38.79], [2.64, 0.4, 36.87], [9.1, 7.36, 36.55], [1.03, 8.8, 36.18], [1.01, 1.33, 34.33], [2.66, 10.1, 34.25], [1.03, 8.71, 32.44], [9.11, 7.25, 32.03], [2.61, 0.41, 31.64], [2.64, 6.88, 43.17], [4.26, 4.52, 43.45], [2.65, 3.29, 41.4], [1.03, 1.84, 41.01], [4.26, 5.91, 40.7], [4.26, 2.26, 38.8], [2.65, 4.59, 38.79], [4.26, 5.92, 36.87], [1.03, 1.85, 36.55], [2.65, 3.28, 36.19], [2.66, 6.91, 34.32], [4.28, 4.61, 34.3], [2.62, 3.19, 32.59], [1.03, 1.81, 32.0], [4.27, 5.92, 31.83], [4.26, 1.37, 43.17], [5.87, 10.03, 43.45], [4.26, 8.8, 41.4], [2.65, 7.35, 41.01], [5.88, 0.39, 40.7], [5.88, 7.78, 38.8], [4.27, 10.1, 38.79], [5.87, 0.4, 36.87], [2.65, 7.36, 36.55], [4.26, 8.81, 36.2], [4.27, 1.35, 34.31], [5.89, 10.07, 34.27], [4.27, 8.77, 32.36], [2.68, 7.32, 31.99], [5.86, 0.42, 31.75], [5.87, 6.88, 43.17], [7.49, 4.52, 43.45], [5.87, 3.29, 41.4], [4.26, 1.84, 41.01], [7.49, 5.91, 40.7], [7.49, 2.26, 38.8], [5.88, 4.59, 38.79], [7.49, 5.92, 36.87], [4.26, 1.85, 36.55], [5.88, 3.29, 36.19], [5.87, 6.93, 34.3], [7.47, 4.62, 34.29], [5.87, 3.23, 32.47], [4.22, 1.79, 31.97], [7.5, 5.92, 31.65], [7.48, 1.37, 43.17], [9.1, 10.03, 43.45], [7.49, 8.8, 41.4], [5.88, 7.35, 41.01], [9.1, 0.39, 40.7], [9.1, 7.78, 38.8], [7.49, 10.1, 38.79], [9.1, 0.4, 36.87], [5.87, 7.36, 36.55], [7.49, 8.8, 36.2], [7.49, 1.35, 34.33], [9.08, 10.09, 34.27], [7.5, 8.73, 32.37], [5.89, 7.3, 31.94], [9.1, 0.4, 31.71]], "largest_force_eV_per_A": 0.065}, "notes_on_the_results": {"warnings": ["The slab of GaPO₄ carries a field, by which its levels are put 0.16 eV lower at the interface than in its middle. The values are less sure for that.", "Alone, the slab of GaPO₄ has states deep in its gap, as a face that isn't fully reconstructed does. Its bare levels, the dipole and the work may therefore be far from a real surface's, and so may the line-up where the crystals hardly bond.", "The joined cell has rearranged, moving an atom of Ga in GaPO₄ by 2.7 Å, and another search could end elsewhere.", "Alone, the slab of GaPO₄ has rearranged, moving an atom of O by 1.6 Å. Its bare levels are that slab's, and the work is measured against it."]}, "run_times": ["structure search with the learned potential PET-MAD and D3 (270 atoms): 1,154 s on 16 vCPUs (AMD EPYC).", "r²SCAN+rVV10 potentials and edges of a bulk crystal in our DFT code (18 atoms): 11 s on 16 vCPUs (AMD EPYC).", "HSE06 band edges of a bulk crystal in our DFT code (18 atoms): 16 s on 16 vCPUs (AMD EPYC).", "r²SCAN+rVV10 relaxation of a slab in our DFT code, 5 runs (90 to 270 atoms): 101 to 1,797 s each on 16 vCPUs (AMD EPYC).", "r²SCAN+rVV10 single point of a slab in our DFT code, 2 runs (270 atoms): 550 to 596 s each on 60 vCPUs (Intel Xeon).", "r²SCAN+rVV10 single point of a slab in our DFT code, 3 runs (90 to 180 atoms): 76 to 287 s each on 16 vCPUs (AMD EPYC)."]}